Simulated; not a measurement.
{"series": "Adsorption of the hydrides of group 16 on bare monoclinic HfO₂(-111), beyond DFT", "what_changes": "the element", "about": "These values are gathered from the members' own records, and the series may have further members that aren't given here. A pair of members is compared in the methods that have both. The methods disagree on it if two put it in opposite orders, each by more than any stated margin, and it's otherwise too close to tell if one is within that margin. Signs are counted likewise. A percentage is null where the mean size is within the margin. Agreement between methods doesn't show that they're right.", "quantities": [{"quantity": "adsorption energy, in eV", "methods_and_checks": ["Plane-wave PAW DFT, with one adsorbate in a periodic slab's cell. A learned potential proposed the poses, r²SCAN+rVV10 relaxed the best, and the other functionals took its lowest structure, which they relaxed again on metals and left as it was elsewhere, so another form may be lower in them. Each value is for the lowest structure found in which the adsorbate stays whole, counted from the clean slab and the free adsorbate, and is negative for binding. A member that reacted in every start, or in effect in its lowest structure, is missing. Reactions weren't searched for and no barrier was calculated, so a member with no remark on a lower product may be only metastable too. Members can also differ in their cell, as each one's coverage shows, and unlike surfaces in their slab's thickness and in how fully they're ended. The methods beyond DFT are single points on r²SCAN+rVV10's structures. The RPA takes the whole slab and PBEsol's orbitals, and rSE adds renormalised single excitations. A CCSD(T)-corrected value is RPA+rSE's on the slab, or failing that r²SCAN+rVV10's, plus CCSD(T)'s difference from it on a capped cluster."], "members": [{"member": "H2O", "note": "0.8 per nm²; O bonded to the surface's Hf at 2.22 Å, hydrogen-bonded; the search also met a lower product of a reaction, at -1.67 eV in r²SCAN+rVV10; in RPA+rSE its class is unchecked against measurements", "RPA+rSE": -1.38, "RPA": -1.23, "r²SCAN+rVV10": -1.45, "rev-vdW-DF2": -1.27, "RPBE-D3": -1.08, "HSE06-D3": -1.35, "ωB97M-V": -1.4}, {"member": "H2S", "note": "0.8 per nm²; S bonded to the surface's Hf at 2.80 Å, hydrogen-bonded; the search also met a lower product of a reaction, at -1.61 eV in r²SCAN+rVV10; in r²SCAN+rVV10 its class is unchecked against measurements; in RPA+rSE its class is unchecked against measurements", "RPA+rSE": -0.89, "RPA": -0.73, "r²SCAN+rVV10": -0.9, "rev-vdW-DF2": -0.8, "RPBE-D3": -0.73, "HSE06-D3": -0.94, "ωB97M-V": -0.85}], "agreement": {"margin": 0.05, "all methods": {"on_each_member's_sign": {"agree": 2, "disagree": 0}, "on_each_pair's_order": {"agree": 1, "disagree": 0}}, "RPA against RPA+rSE": {"on_each_member's_sign": {"agree": 2, "disagree": 0}, "on_each_pair's_order": {"agree": 1, "disagree": 0}, "mean_difference": 0.155, "mean_absolute_difference_as_percent_of_the_mean_size": 13.7, "mean_absolute_difference_in_changes_between_members_as_percent_of_their_mean_size": 2.0}, "r²SCAN+rVV10 against RPA+rSE": {"on_each_member's_sign": {"agree": 2, "disagree": 0}, "on_each_pair's_order": {"agree": 1, "disagree": 0}, "mean_difference": -0.04, "mean_absolute_difference_as_percent_of_the_mean_size": 3.5, "mean_absolute_difference_in_changes_between_members_as_percent_of_their_mean_size": 12.2}, "rev-vdW-DF2 against RPA+rSE": {"on_each_member's_sign": {"agree": 2, "disagree": 0}, "on_each_pair's_order": {"agree": 1, "disagree": 0}, "mean_difference": 0.1, "mean_absolute_difference_as_percent_of_the_mean_size": 8.8, "mean_absolute_difference_in_changes_between_members_as_percent_of_their_mean_size": 4.1}, "RPBE-D3 against RPA+rSE": {"on_each_member's_sign": {"agree": 2, "disagree": 0}, "on_each_pair's_order": {"agree": 1, "disagree": 0}, "mean_difference": 0.23, "mean_absolute_difference_as_percent_of_the_mean_size": 20.3, "mean_absolute_difference_in_changes_between_members_as_percent_of_their_mean_size": 28.6}, "HSE06-D3 against RPA+rSE": {"on_each_member's_sign": {"agree": 2, "disagree": 0}, "on_each_pair's_order": {"agree": 1, "disagree": 0}, "mean_difference": -0.01, "mean_absolute_difference_as_percent_of_the_mean_size": 3.5, "mean_absolute_difference_in_changes_between_members_as_percent_of_their_mean_size": 16.3}, "ωB97M-V against RPA+rSE": {"on_each_member's_sign": {"agree": 2, "disagree": 0}, "on_each_pair's_order": {"agree": 1, "disagree": 0}, "mean_difference": 0.01, "mean_absolute_difference_as_percent_of_the_mean_size": 2.6, "mean_absolute_difference_in_changes_between_members_as_percent_of_their_mean_size": 12.2}}}]}